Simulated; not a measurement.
{"series": "In clusters on bare InP(110)", "what_changes": "the number of atoms", "about": "These values are gathered from the members' own records, and the series may have further members that aren't given here. A pair of members is compared in the methods that have both. The methods disagree on it if two put it in opposite orders, each by more than any stated margin, and it's otherwise too close to tell if one is within that margin. Signs are counted likewise. A percentage is null where the mean size is within the margin. Agreement between methods doesn't show that they're right.", "quantities": [{"quantity": "binding of the last atom, against a lone adatom, in eV", "methods_and_checks": ["Slab DFT in our DFT code, on the lowest flat and heaped clusters that a search with learned potentials and DFT found. Each semilocal method relaxed those, and any hybrid's or VASP's values are single points. A positive binding is a gain. One that breaks or much stretches a bond of the slab counts as reacted, and is used only where no other was found, or where most clusters react. A cluster is heaped if an atom sits on top of others, or stands over 1.2 Å above one and clearly further from the slab, so an upright one counts. Any other is called flat, and can be tilted, puckered or even three-dimensional. Either may be a saddle. This method missed our own marks against measurements. In r²SCAN+rVV10, dimers' binding on metals had a median error of 47% (0.09 eV; always guessing the measured median gives 34%), too strong in 6 of 14, with the right sign in 10 of 11 changes over 0.1 eV. Lone atoms' binding, nearly all on metals, had a median error of 26% (0.53 eV; always guessing the measured median gives 15%), too strong in 21 of 26, with the right sign in 48 of 62 changes over 0.1 eV. Whether the flat cluster of six is the lower gave the observed wetting in 50 of 59 pairs, and wrongly said 'wets' in 9 and 'does not wet' in 0, while guessing that metals alone are wetted gets 50. No nitride, silica or passivated face was among these. The search can miss a form's lowest cluster, and the slab, its mesh or a sheet's cell can be too small. A search of twice the effort from another seed, on 25 random pairs whose surface mostly stays intact, ended over 0.1 eV lower for 8 of 129 structures and as much higher for 1 (by at most 1.2 eV, or 11% of that one's binding against free atoms). It found 6 forms that the first hadn't, and missed 3. With a denser mesh (and a metal one layer thicker) or a wider sheet, the binding per atom of 12 clusters of four against free atoms moved by at most 0.09 eV (2%). Heaped less flat moved by at most 0.11 eV (10% of its mean size), but for one case whose new search missed the lowest heap, by 2.0 eV."], "members": [{"member": "2 atoms", "note": "Its flat form's atoms differ in height by 1.5 Å, so that form isn't a level layer.", "r²SCAN+rVV10": 0.22, "PBEsol": 0.31, "rev-vdW-DF2": 0.21, "HSE06+D3(BJ)": 0.25}, {"member": "3 atoms", "note": "Its flat form's atoms differ in height by 1.5 Å, so that form isn't a level layer.", "r²SCAN+rVV10": 0.53, "PBEsol": 0.5, "rev-vdW-DF2": 0.43}, {"member": "4 atoms", "note": "Its flat form's atoms differ in height by 1.3 Å, so that form isn't a level layer.", "r²SCAN+rVV10": 0.44, "PBEsol": 0.49, "rev-vdW-DF2": 0.51}, {"member": "5 atoms", "note": "Its flat form's atoms differ in height by 1.5 Å, so that form isn't a level layer.", "r²SCAN+rVV10": 0.56, "PBEsol": 0.48, "rev-vdW-DF2": 0.27}, {"member": "6 atoms", "note": "Its flat form's atoms differ in height by 1.7 Å, so that form isn't a level layer.", "r²SCAN+rVV10": 0.64, "PBEsol": 0.67, "rev-vdW-DF2": 0.61}], "agreement": {"margin": 0.05, "all methods": {"on_each_member's_sign": {"agree": 5, "disagree": 0}, "on_each_pair's_order": {"agree": 7, "disagree": 2, "too_close_to_tell": 1}}, "PBEsol against r²SCAN+rVV10": {"on_each_member's_sign": {"agree": 5, "disagree": 0}, "on_each_pair's_order": {"agree": 7, "disagree": 0, "too_close_to_tell": 3}, "mean_difference": 0.012, "mean_absolute_difference_as_percent_of_the_mean_size": 11.7, "mean_absolute_difference_in_changes_between_members_as_percent_of_their_mean_size": 43.8}, "rev-vdW-DF2 against r²SCAN+rVV10": {"on_each_member's_sign": {"agree": 5, "disagree": 0}, "on_each_pair's_order": {"agree": 7, "disagree": 2, "too_close_to_tell": 1}, "mean_difference": -0.072, "mean_absolute_difference_as_percent_of_the_mean_size": 20.9, "mean_absolute_difference_in_changes_between_members_as_percent_of_their_mean_size": 84.4}}}, {"quantity": "heaped less flat, for the whole cluster (positive if flat is lower), in eV", "methods_and_checks": ["Slab DFT in our DFT code, on the lowest flat and heaped clusters that a search with learned potentials and DFT found. Each semilocal method relaxed those, and any hybrid's or VASP's values are single points. A positive binding is a gain. One that breaks or much stretches a bond of the slab counts as reacted, and is used only where no other was found, or where most clusters react. A cluster is heaped if an atom sits on top of others, or stands over 1.2 Å above one and clearly further from the slab, so an upright one counts. Any other is called flat, and can be tilted, puckered or even three-dimensional. Either may be a saddle. This method missed our own marks against measurements. In r²SCAN+rVV10, dimers' binding on metals had a median error of 47% (0.09 eV; always guessing the measured median gives 34%), too strong in 6 of 14, with the right sign in 10 of 11 changes over 0.1 eV. Lone atoms' binding, nearly all on metals, had a median error of 26% (0.53 eV; always guessing the measured median gives 15%), too strong in 21 of 26, with the right sign in 48 of 62 changes over 0.1 eV. Whether the flat cluster of six is the lower gave the observed wetting in 50 of 59 pairs, and wrongly said 'wets' in 9 and 'does not wet' in 0, while guessing that metals alone are wetted gets 50. No nitride, silica or passivated face was among these. The search can miss a form's lowest cluster, and the slab, its mesh or a sheet's cell can be too small. A search of twice the effort from another seed, on 25 random pairs whose surface mostly stays intact, ended over 0.1 eV lower for 8 of 129 structures and as much higher for 1 (by at most 1.2 eV, or 11% of that one's binding against free atoms). It found 6 forms that the first hadn't, and missed 3. With a denser mesh (and a metal one layer thicker) or a wider sheet, the binding per atom of 12 clusters of four against free atoms moved by at most 0.09 eV (2%). Heaped less flat moved by at most 0.11 eV (10% of its mean size), but for one case whose new search missed the lowest heap, by 2.0 eV."], "members": [{"member": "4 atoms", "note": "Its flat form's atoms differ in height by 1.3 Å, so that form isn't a level layer.", "r²SCAN+rVV10": 1.0, "PBEsol": 0.89, "rev-vdW-DF2": 0.89, "HSE06+D3(BJ)": 1.04}, {"member": "5 atoms", "note": "Its flat form's atoms differ in height by 1.5 Å, so that form isn't a level layer.", "r²SCAN+rVV10": 0.62, "PBEsol": 0.54, "rev-vdW-DF2": 0.51}, {"member": "6 atoms", "note": "Its flat form's atoms differ in height by 1.7 Å, so that form isn't a level layer.", "r²SCAN+rVV10": 0.54, "PBEsol": 0.53, "rev-vdW-DF2": 0.55, "HSE06+D3(BJ)": 0.55}], "agreement": {"margin": 0.05, "all methods": {"on_each_member's_sign": {"agree": 3, "disagree": 0}, "on_each_pair's_order": {"agree": 2, "disagree": 0, "too_close_to_tell": 1}}, "PBEsol against r²SCAN+rVV10": {"on_each_member's_sign": {"agree": 3, "disagree": 0}, "on_each_pair's_order": {"agree": 2, "disagree": 0, "too_close_to_tell": 1}, "mean_difference": -0.0667, "mean_absolute_difference_as_percent_of_the_mean_size": 9.3, "mean_absolute_difference_in_changes_between_members_as_percent_of_their_mean_size": 21.7}, "rev-vdW-DF2 against r²SCAN+rVV10": {"on_each_member's_sign": {"agree": 3, "disagree": 0}, "on_each_pair's_order": {"agree": 2, "disagree": 0, "too_close_to_tell": 1}, "mean_difference": -0.07, "mean_absolute_difference_as_percent_of_the_mean_size": 10.6, "mean_absolute_difference_in_changes_between_members_as_percent_of_their_mean_size": 26.1}, "HSE06+D3(BJ) against r²SCAN+rVV10": {"on_each_member's_sign": {"agree": 2, "disagree": 0}, "on_each_pair's_order": {"agree": 1, "disagree": 0}, "mean_difference": 0.025, "mean_absolute_difference_as_percent_of_the_mean_size": 3.2, "mean_absolute_difference_in_changes_between_members_as_percent_of_their_mean_size": 6.5}}}]}